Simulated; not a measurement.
{"property": "nucleation of a metal on a surface: a small cluster, flat against heaped", "metal": "Pd", "atoms": 4, "substrate": "Cu(100)", "series": ["Pd clusters on Cu(100), by the number of atoms", "Clusters of 4 atoms on Cu(100), by the metal", "Clusters of 4 Pd atoms, by the substrate"], "slab": "The slab was cut from the bulk crystal, and its lowest 32 atoms are held. Its cell has 80 atoms.", "method": "Plane-wave PAW DFT, with a dipole correction, a 3×3 k-mesh and 0.15 eV of Gaussian smearing, from which the energies are extrapolated to none. r²SCAN+rVV10 (cutoff 450 eV) chose the structures. RPBE (420 eV) and PBEsol (420 eV) relaxed those again wherever they give a value, with no wider search. Each of these has its own lattice constant. In the DFT code each final energy had a search for lower electronic states with collinear spins, which doesn't try every magnetic order. There is no spin–orbit, zero-point or thermal term, and no vibrations were calculated. The free atom is in each method's lowest state, which needn't be the real atom's.", "search": "The learned potentials PET-MAD-S v1.6.0 and PET-OMat-S v1.0.0 (with D3) relaxed 216 random, grown and altered starts, and any that split or came within 4.3 Å of its periodic image was dropped. r²SCAN+rVV10 at 450 eV on a 2×2 k-mesh shifted off Γ began to relax 13 of their low structures, and went on with 5, of which 1 had the full settings. A potential also chose some of the relaxations' steps, but every structure here ends on DFT's own forces (at most 0.06 eV/Å, or 0.08 in the other relaxed methods).", "definitions": "A cluster is heaped if an atom sits on top of others, or stands over 1.2 Å above one and clearly further from the slab, so an upright one counts. Any other is called flat, and can be tilted, puckered or even three-dimensional. Either may be a saddle. One under which a bond of the slab has parted counts apart, as reacted. Reactions, alloying and defects weren't searched for. But for their difference, the energies are of the lower of flat and heaped, and a positive binding is a gain.", "known_errors": "This method missed our own marks against measurements. In r²SCAN+rVV10, dimers' binding on metals had a median error of 47% (0.09 eV; always guessing the measured median gives 34%), too strong in 6 of 14, with the right sign in 10 of 11 changes over 0.1 eV. Lone atoms' binding, nearly all on metals, had a median error of 26% (0.53 eV; always guessing the measured median gives 15%), too strong in 21 of 26, with the right sign in 48 of 62 changes over 0.1 eV. Whether the flat cluster of six is the lower gave the observed wetting in 50 of 59 pairs, and wrongly said 'wets' in 9 and 'does not wet' in 0, while guessing that metals alone are wetted gets 50. No nitride, silica or passivated face was among these. A search of twice the effort from another seed, on 25 random pairs of this sort, ended over 0.1 eV lower for 8 of 129 structures and as much higher for 1 (by at most 1.2 eV, or 11% of that one's binding against free atoms). It found 6 forms that the first hadn't, and missed 3. With a denser mesh (and a metal one layer thicker) or a wider sheet, the binding per atom of 12 clusters of four against free atoms moved by at most 0.09 eV (2%). Heaped less flat moved by at most 0.11 eV (10% of its mean size), but for one case whose new search missed the lowest heap, by 2.0 eV.", "doubts": ["Bulk Pd is magnetic in r²SCAN+rVV10 and RPBE, which the real metal isn't.", "Some of these results are doubtful; see the notes after them."], "energies_eV": {"binding per atom, against lone adatoms": {"r²SCAN+rVV10": 0.24, "RPBE": 0.15, "PBEsol": 0.27}, "binding of the last atom, against a lone adatom": {"r²SCAN+rVV10": 0.39, "RPBE": 0.21, "PBEsol": 0.43}, "energy per atom over the bulk metal": {"r²SCAN+rVV10": 0.21, "RPBE": 0.07, "PBEsol": 0.26}, "binding per atom, against free atoms": {"r²SCAN+rVV10": 4.23, "RPBE": 3.02, "PBEsol": 4.19}, "binding against two clusters, of 2 and 2 atoms": {"r²SCAN+rVV10": 0.48, "RPBE": 0.28, "PBEsol": 0.52}}, "agreement_on_the_sign": {"binding per atom, against lone adatoms": "all 3 methods agree"}, "forms_not_found": {"heaped": "Of the heaped structures that r²SCAN+rVV10 followed, 2 became flat."}, "structures_in_r²SCAN+rVV10": {"surface_cell_ang": [[10.07, 0.0], [0.0, 10.07]], "flat": {"shape": "planar", "raised_atoms": 0, "distances_between_neighbours_ang": [2.69, 2.69, 2.69, 2.69], "each_atom's_nearest_in_the_slab_ang": ["Cu 2.46, Cu 2.52, Cu 2.52, Cu 2.58", "Cu 2.46, Cu 2.52, Cu 2.52, Cu 2.58", "Cu 2.46, Cu 2.52, Cu 2.52, Cu 2.58", "Cu 2.46, Cu 2.52, Cu 2.52, Cu 2.58"], "heights_over_the_clean_slab's_highest_atom_but_H_ang": [1.78, 1.78, 1.78, 1.78], "largest_move_of_a_slab_atom_but_H_ang": 0.08, "bader_charge_e": -0.87, "atoms'_Hirshfeld_moments_muB": [0.0, 0.0, 0.0, 0.0], "moment_of_the_cell_muB": 0.0, "work_function_eV": 4.58, "binding_within_the_cluster_lifted_off_and_frozen_eV": 5.85, "binding_of_that_frozen_cluster_to_the_slab_eV": 11.05, "distance_to_its_periodic_image_ang": 7.4, "atoms_from_its_middle_ang": ["Pd -1.35 -1.35 0.00", "Pd 1.35 1.35 0.00", "Pd 1.35 -1.35 0.00", "Pd -1.35 1.35 0.00"], "nearest_slab_atoms_ang": ["Cu 2.56 -2.56 -1.77", "Cu 2.56 2.56 -1.76", "Cu -2.56 2.56 -1.77", "Cu -2.56 -2.56 -1.77", "Cu -2.59 0.00 -1.74", "Cu 2.59 0.00 -1.74", "Cu 0.00 2.59 -1.74", "Cu 0.00 -2.59 -1.74", "Cu 0.00 0.00 -1.74"]}}, "lone_adatom": {"binding_against_the_free_atom_eV": {"r²SCAN+rVV10": 3.98, "RPBE": 2.87, "PBEsol": 3.92}, "in_r²SCAN+rVV10": {"each_atom's_nearest_in_the_slab_ang": ["Cu 2.46, Cu 2.46, Cu 2.47, Cu 2.47"], "heights_over_the_clean_slab's_highest_atom_but_H_ang": [1.68], "largest_move_of_a_slab_atom_but_H_ang": 0.06, "bader_charge_e": -0.28, "atoms'_Hirshfeld_moments_muB": [0.0], "moment_of_the_cell_muB": 0.0, "work_function_eV": 4.47}}, "free_atom's_unpaired_electrons": {"r²SCAN+rVV10": 0.0, "RPBE": 0.0, "PBEsol": 0.0}, "bulk_metal_cohesive_energy_eV": {"r²SCAN+rVV10": 4.44, "RPBE": 3.09, "PBEsol": 4.44}, "clean_slab_in_r²SCAN+rVV10": {"work_function_eV": 4.6}, "other_runs": "Those of the lone adatom, the clean slab and the other references are in this pair's record of two atoms, and each smaller cluster's in its own.", "notes_on_the_results": {"doubts": ["With 4 Pd a learned potential gave a lower structure that came too near its periodic image, such as an endless chain, so a larger cell may hold a lower and longer shape."]}, "run_times": ["search for a cluster's structures on the learned potential PET-MAD-S v1.6.0 (84 atoms): 604 s on 8 vCPUs (AMD EPYC).", "search for a cluster's structures on the learned potential PET-OMat-S v1.0.0 (84 atoms): 349 s on 8 vCPUs (AMD EPYC).", "r²SCAN+rVV10 points of a first look at a cluster (first steps chosen on PET-MAD-S v1.6.0, corrected to them), in the DFT code, 6 runs (84 atoms): 125 to 378 s each on 8 vCPUs (AMD EPYC 9755, Intel Xeon).", "r²SCAN+rVV10 points of a first look at a cluster (first steps chosen on PET-OMat-S v1.0.0, corrected to them), in the DFT code, 7 runs (84 atoms): 132 to 305 s each on 8 vCPUs (AMD EPYC, AMD EPYC 9755, Intel Xeon).", "r²SCAN+rVV10 points that relax a cluster, with the search for lower states (first steps chosen on PET-MAD-S v1.6.0, corrected to them), in the DFT code (84 atoms): 1,067 s on 16 vCPUs (Intel Xeon 6975P-C).", "RPBE points that relax a cluster, with the search for lower states (first steps chosen on PET-MAD-S v1.6.0, corrected to them), in the DFT code (84 atoms): 960 s on 16 vCPUs (Intel Xeon).", "PBEsol points that relax a cluster, with the search for lower states (first steps chosen on PET-MAD-S v1.6.0, corrected to them), in the DFT code (84 atoms): 627 s on 16 vCPUs (Intel Xeon Platinum 8375C).", "r²SCAN+rVV10 single points of a cluster lifted off its slab, with the search for lower states, in the DFT code (4 atoms): 526 s on 8 vCPUs (AMD EPYC 9755)."]}